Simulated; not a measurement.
{"title": "Ordered monolayers of R–COOH (R = butyl) on bare MgO(100)", "method": "Plane-wave PAW DFT in VASP 6.6.1, at 0 K with no vibrations. rev-vdW-DF2 relaxed the structures, and r²SCAN+rVV10, optB88-vdW and BEEF-vdW are single points on those. The three vdW-DFs use VASP's recommended PAW datasets at 500 eV, and r²SCAN+rVV10 harder ones at 600 eV. The single points have real-space projectors, a dipole correction and on a metal a finer mesh of k-points than the relaxations. Smearing is Gaussian, of 0.15 eV on a metal and otherwise 0.03, and energies are extrapolated to none. At each density, rigid molecules with extended chains were packed from random starts, the learned potential PET-MAD-S with D3 relaxed and varied the best of those, and DFT relaxed the lowest few. The free molecule is the lowest of up to four conformers, with its chain extended. A second search on the potential began from the lowest arrangements of the heads and their protons that it had found with ethyl tails. Where a layer seemed to lie too high it had a further start, which was built from a like layer with another tail or on a like face, or came from a longer search on the potential.", "known_errors": "This kind of calculation missed our marks against measured monolayers, each of which was compared at its measured density, or else at the one with the lowest energy per molecule. For 33 layers the change of work function was off by 0.5 to 0.6 eV (69 to 87%, by the functional), mostly too negative, which is about as poor as guessing one value. Only 8 of those were measured from a clean face, and there rev-vdW-DF2 was off by 0.4 eV (56%). The tilts of 22 were off by 23° (109%), mostly too large. The thicknesses of 13 were off by 18%, and the densities of 18 by 19%, both mostly too small. The energies are unchecked. A second, harder search of 55 random layers found a packing over 0.1 eV lower for 3 of them, by up to 0.3 eV (16%). It moved their changes of work function, which depend strongly on the packing, by about 0.14 eV (12%) on average, and by up to 1.6 eV. Finer k-points moved 16 layers' energies by at most 0.02 eV (0.3% on average). The layer is a perfect crystal with at most three molecules in its cell, on a flat face. So small a cell can space the heads unevenly, which overstates a layer's crowding. A real layer has disordered chains, domains and pinholes, and may rebuild the face, as thiolates do on Cu, Ag and Au by binding adatoms. The search started from the stated form of the head, with acidic protons free to move, so another form may be lower. No barrier to forming the layer, or to its falling apart, was calculated. The energies leave out the entropy that a gas loses on binding, and any solvent, so they don't by themselves say which density forms. ", "face": {"name": "bare MgO(100)", "made": "The slab was cut from the bulk crystal, with 3 planes, of which the lowest is held. Its back is bare and relaxed. It keeps the lattice constants of r²SCAN+rVV10, and was relaxed again in each layer's own cell."}, "molecule": {"formula": "C₅H₁₀O₂", "smiles": "OC(=O)CCCC", "R": "butyl"}, "equation": "R–COOH → RCOO* + H*", "notation": "* marks what is on the face, and a negative energy is downhill from the clean face and the gas. The H* is on one of the face's anions. A tilt is from the face's normal, and the thickness runs from the clean face's highest atom to each molecule's highest, both other than H, and is averaged over the cell's molecules. The change of work function is that of the vacuum level over the face, against that under the slab. It leaves out band bending.", "layers": [{"molecules_per_nm²": 4.55, "area_per_molecule_Å²": 22.0, "molecules_in_the_cell": 2, "k_points": "2×4", "energy_of_the_equation_per_molecule_eV": {"rev-vdW-DF2": -1.72, "r²SCAN+rVV10": -1.95, "optB88-vdW": -1.99, "BEEF-vdW": -1.48}, "energy_per_area_in_rev-vdW-DF2_eV_per_nm²": -7.8, "change_of_work_function_eV": {"rev-vdW-DF2": 0.79, "r²SCAN+rVV10": 0.89, "optB88-vdW": 0.8, "BEEF-vdW": 0.92}, "tilt_of_each_tail_degrees": [51, 38], "thickness_Å": 6.7, "gauche_bonds_within_the_cell's_tails": 0, "each_molecule's_bonds_to_the_face_Å": ["O–Mg 2.03, O–Mg 2.07", "O–Mg 2.03, O–Mg 2.07"], "packings_relaxed_with_the_potential": 459, "DFT's_other_packings_above_it_eV_per_molecule": [0.0, 0.07]}, {"molecules_per_nm²": 3.79, "area_per_molecule_Å²": 26.4, "molecules_in_the_cell": 1, "k_points": "3×4", "energy_of_the_equation_per_molecule_eV": {"rev-vdW-DF2": -1.63, "r²SCAN+rVV10": -1.85, "optB88-vdW": -1.89, "BEEF-vdW": -1.38}, "energy_per_area_in_rev-vdW-DF2_eV_per_nm²": -6.2, "change_of_work_function_eV": {"rev-vdW-DF2": 0.88, "r²SCAN+rVV10": 0.98, "optB88-vdW": 0.9, "BEEF-vdW": 1.0}, "tilt_of_each_tail_degrees": [62], "thickness_Å": 5.6, "gauche_bonds_within_the_cell's_tails": 0, "each_molecule's_bonds_to_the_face_Å": ["O–Mg 2.07, O–Mg 2.07"], "packings_relaxed_with_the_potential": 218, "DFT's_other_packings_above_it_eV_per_molecule": [0.03, 0.1]}, {"molecules_per_nm²": 3.25, "area_per_molecule_Å²": 30.8, "molecules_in_the_cell": 2, "k_points": "2×3", "energy_of_the_equation_per_molecule_eV": {"rev-vdW-DF2": -1.73, "r²SCAN+rVV10": -1.95, "optB88-vdW": -1.99, "BEEF-vdW": -1.52}, "energy_per_area_in_rev-vdW-DF2_eV_per_nm²": -5.6, "change_of_work_function_eV": {"rev-vdW-DF2": 0.73, "r²SCAN+rVV10": 0.81, "optB88-vdW": 0.74, "BEEF-vdW": 0.84}, "tilt_of_each_tail_degrees": [47, 88], "thickness_Å": 5.4, "gauche_bonds_within_the_cell's_tails": 0, "each_molecule's_bonds_to_the_face_Å": ["O–Mg 2.02, O–Mg 2.04", "O–Mg 2.09, O–Mg 2.11"], "packings_relaxed_with_the_potential": 398, "DFT's_other_packings_above_it_eV_per_molecule": [0.06, 0.06, 0.1]}], "between_the_densities": {"molecules_per_nm²_with_the_lowest_energy_per_molecule": {"rev-vdW-DF2": 3.25, "r²SCAN+rVV10": 4.55, "optB88-vdW": 3.25, "BEEF-vdW": 3.25}, "one_density_is_within_0.05_eV_of_the_lowest_in_every_method": true, "energy_of_each_added_molecule_eV": {"from 3.25 to 3.79 per nm²": {"rev-vdW-DF2": -1.0, "r²SCAN+rVV10": -1.3, "optB88-vdW": -1.3, "BEEF-vdW": -0.6}, "from 3.79 to 4.55 per nm²": {"rev-vdW-DF2": -2.2, "r²SCAN+rVV10": -2.4, "optB88-vdW": -2.5, "BEEF-vdW": -1.9}}, "note": "An added molecule's energy is a small difference between two layers, which magnifies their errors several times."}, "structure_of_one_layer": {"molecules_per_nm²": 4.55, "cell_Å": [[-8.899, 5.933, 0.0], [-2.966, -2.966, 0.0], [0.0, 0.0, 30.0]], "atoms_Å": ["Mg -8.92 2.96 1.04 held", "O -7.43 4.44 1.00 held", "Mg -7.43 4.45 3.15", "O -8.92 2.96 3.10", "Mg -8.91 2.97 5.20", "O -7.43 4.45 5.24", "Mg -5.95 -0.01 1.04 held", "O -4.47 1.48 1.00 held", "Mg -4.49 1.48 3.11", "O -5.94 -0.04 3.21", "Mg -6.08 0.08 5.32", "O -4.47 1.39 5.36", "Mg -5.95 2.96 1.04 held", "O -7.43 1.48 1.00 held", "Mg -7.44 1.49 3.15", "O -5.92 2.94 3.14", "Mg -6.04 3.07 5.47", "O -7.45 1.53 5.20", "Mg -2.98 -0.01 1.04 held", "O -4.47 -1.49 1.00 held", "Mg -4.46 -1.51 3.11", "O -3.01 0.01 3.21", "Mg -2.89 -0.14 5.31", "O -4.56 -1.49 5.36", "Mg -0.02 -0.01 1.04 held", "O -1.50 -1.49 1.00 held", "Mg -1.48 -1.50 3.15", "O -0.04 0.02 3.14", "Mg 0.09 -0.10 5.48", "O -1.45 -1.51 5.20", "O -5.51 3.02 7.47", "C -4.35 3.12 7.99", "O -3.26 2.91 7.34", "C -4.25 3.47 9.45", "C -4.90 4.82 9.80", "C -4.74 5.14 11.29", "C -5.36 6.48 11.68", "H -3.18 3.48 9.73", "H -4.74 2.67 10.03", "H -4.44 5.61 9.19", "H -5.97 4.78 9.53", "H -5.19 4.33 11.89", "H -3.66 5.14 11.54", "H -5.19 6.72 12.74", "H -4.94 7.30 11.07", "H -6.45 6.47 11.51", "O -2.93 -2.54 7.48", "C -2.81 -1.37 7.98", "O -3.04 -0.29 7.33", "C -2.34 -1.24 9.42", "C -2.80 0.04 10.12", "C -2.37 0.09 11.58", "C -2.86 1.35 12.30", "H -1.24 -1.28 9.37", "H -2.66 -2.14 9.96", "H -2.41 0.91 9.57", "H -3.90 0.11 10.05", "H -2.74 -0.80 12.11", "H -1.26 0.04 11.64", "H -2.53 1.37 13.36", "H -2.48 2.26 11.82", "H -3.96 1.41 12.29", "H -4.48 -1.44 6.35", "H -4.43 1.45 6.35"]}, "run_times": ["rev-vdW-DF2 relaxation of a molecule in VASP, with the learned potential PET-MAD-S choosing the steps, 2 runs (17 atoms): 191 to 204 s each on 32 vCPUs (AMD EPYC).", "single points of a molecule in VASP, in rev-vdW-DF2, optB88-vdW, BEEF-vdW (17 atoms): 233 s on 32 vCPUs (AMD EPYC).", "single points of a molecule in VASP, in r²SCAN+rVV10 (17 atoms): 247 s on 32 vCPUs (Intel Xeon).", "search over packings with the learned potential PET-MAD-S and D3, 12 runs (52 to 76 atoms): 385 to 939 s each on 32 vCPUs (AMD EPYC, Intel Xeon).", "rev-vdW-DF2 relaxation in VASP, with the learned potential PET-MAD-S choosing the steps, 7 runs (64 to 76 atoms): 165 to 1,280 s each on 32 vCPUs (AMD EPYC, Intel Xeon).", "rev-vdW-DF2 relaxation in VASP, with the learned potential PET-MAD-S choosing the steps, 10 runs (18 to 42 atoms): 142 to 484 s each on 16 vCPUs (AMD EPYC, Intel Xeon).", "single points in VASP, in rev-vdW-DF2, optB88-vdW, BEEF-vdW, 2 runs (64 to 76 atoms): 268 to 484 s each on 32 vCPUs (AMD EPYC, Intel Xeon).", "single points in VASP, in r²SCAN+rVV10, 6 runs (18 to 76 atoms): 156 to 500 s each on 32 vCPUs (AMD EPYC, Intel Xeon).", "single points in VASP, in rev-vdW-DF2, with spin, 2 runs (64 to 76 atoms): 165 to 352 s each on 32 vCPUs (AMD EPYC, Intel Xeon).", "single points in VASP, in rev-vdW-DF2, optB88-vdW, BEEF-vdW, 4 runs (18 to 42 atoms): 356 to 1,136 s each on 16 vCPUs (AMD EPYC, Intel Xeon).", "search over packings with the learned potential PET-MAD-S and D3, 6 runs (29 to 35 atoms): 113 to 190 s each on 16 vCPUs (AMD EPYC, Intel Xeon).", "single points in VASP, in rev-vdW-DF2, with spin (35 atoms): 358 s on 16 vCPUs (AMD EPYC)."]}